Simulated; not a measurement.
{"material": "I4/mmm ZrH₂(112) on Pbca HfO₂(001)", "family": "metals on semiconductors and insulators", "design": {"substrate": "HfO2 Pbca", "film": "ZrH2", "fit": 1}, "method": "One abrupt interface between two stoichiometric slabs in vacuum, at 0 K, with the film strained to the substrate. Indices are on the axes of each space group's standard setting. Each crystal was relaxed beforehand in r²SCAN+rVV10 in VASP. The learned potential PET-MAD ranked its faces and endings, and with D3 chose the arrangement, and but for magnetic metals and some other magnets set the film's thinning and inner displacements and each slab's far face, which DFT holds as they are. r²SCAN+rVV10 in our DFT code (PAW, 480 eV, dipole correction) relaxed up to 6 Å on each side of the interface, and the same atoms of each slab alone, for up to three pairs of endings. The values are those of the pair with the highest work of separation less the cost of its two cuts, which is the potential's less what the bare slabs gain in DFT. Band edges are those of the unstrained bulk crystals in HSE06, plus any spin–orbit shift from r²SCAN in VASP, lined up by the atoms' potentials in each slab's middle, and followed to the interface along any field there.", "check_against_measurements": {"summary": "The barriers were compared with published measurements on 249 pairs, whatever face was measured and with a pair's two barriers related by its measured gap, and were 0.45 eV off for electrons and 0.53 for holes (root mean square), with the largest misses on wide gaps. Their differences between two substrates under one metal beat predicting none, though for electrons only narrowly without the gaps of over 5 eV, but those between two metals on one substrate didn't: they were 0.44 eV off against 0.38, though 70% of those measured at 0.2 eV or more had the right sign. The works were compared with those of 62 pairs, mostly from liquid drops on ceramics or glass and then raised by 28% (the median by which the solid metals' calculated surface energies exceed their liquids' measured surface tensions), and were 0.76 J/m² too high on average, most of all on nitrides, SiC and diamond, and their differences were worse than predicting none (1.04 against 0.54 J/m²). The dipole is unchecked. Where two metals' barriers were calculated to differ by 0.65 eV or more, the measured difference was typically a third of that, so a ranking of metals is the calculation's, and may not hold in real contacts. The 25 electron barriers that were calculated at 0.6 eV or less, with 1.5 eV or more for holes, were 0.5 eV too low on average. About a fifth of the library was added after this comparison: most of its magnets, ordered alloys and semimetals, every crystal of over 24 atoms, and those with Pr, Nd or a noble gas. Eleven electron barriers with those metals, seven of them Cr's, were then 0.77 eV off, or 0.43 without Cr on BN, which was 2.2 eV too low. Three more were stopped unfinished.", "properties": {"electron barrier": {"bar": "missed, with an error in a change of substrate of 0.63 eV, against a bar of 0.40 and 1.31 for predicting no change", "least_change_taken_as_resolved": "0.65 eV"}, "hole barrier": {"bar": "missed, with an error in a change of substrate of 0.80 eV, against a bar of 0.40 and 1.71 for predicting no change", "least_change_taken_as_resolved": "0.8 eV"}}, "failed": {"a barrier's change between two metals on one substrate": "an error of 0.44 eV, against a bar of 0.40 and 0.38 for predicting no change", "work of separation": "an error in a change of 1.04 J/m², against a bar of 0.45 and 0.54 for predicting no change"}}, "known_limit": "Against measurements of liquid metals on crystals with a gap, this method's works of separation did worse than predicting no change. They are those of ideal, clean faces, and can be many times the measured ones, above all on diamond, SiC and nitrides.", "warnings": ["Nothing tests how far the two crystals would react in time, or whether this interface could be grown. Other faces, endings or oxygen contents can give very different values."], "caution": "Some of these results are doubtful; see the notes after them.", "substrate": {"formula": "HfO2", "space_group": "Pbca", "lattice_lengths_A": [5.037, 9.968, 5.214], "face": "(001)", "cells_in_the_ending": 1, "outer_planes_before_relaxing": "O₂, O₂ at 0.6 Å, Hf₂ at 1.1 Å, Hf₂ at 1.4 Å (the cut goes through a plane of O₄, and leaves it partly filled, with O₂)", "on_the_relaxed_bare_face": "each element's outermost atom lies at a depth of 0.0 Å for O and 1.0 Å for Hf", "hse06_gap_eV": 6.01, "r2scan_rvv10_gap_without_spin_orbit_coupling_eV": 4.88, "spin_orbit_coupling_included": true, "bare_ionisation_energy_eV": 9.21, "bare_electron_affinity_eV": 3.2}, "film": {"formula": "ZrH2", "space_group": "I4/mmm", "lattice_lengths_A": [3.508, 3.508, 4.443], "face": "(112)", "cells_in_the_ending": 1, "outer_planes_before_relaxing": "ZrH₂, ZrH₂ at 1.7 Å", "on_the_relaxed_bare_face": "each element's outermost atom lies at a depth of 0.0 Å for H and 0.3 Å for Zr", "note": "The lattice lengths are the unstrained crystal's, and the bare levels the strained film's.", "bare_work_function_eV": 3.2}, "fit": "3 cells of ZrH₂(112) on 1 of HfO₂(001), with [1-10] along [100], in 50.2 Å² and 147 atoms; the film is strained by +1.5% and −0.2% in the plane and −0.9% along its normal", "values": {"electron_barrier_eV": 1.04, "hole_barrier_eV": 4.97, "work_of_separation_J_per_m2": 1.67, "shortest_distance_across_A": 2.13, "interface_dipole_eV": -1.04}, "standard_errors": {}, "definitions": {"electron_barrier_eV": "The substrate's conduction edge less the Fermi level.", "hole_barrier_eV": "The Fermi level less the substrate's valence edge.", "work_of_separation_J_per_m2": "The energy to part the interface into two relaxed slabs, with the film still strained.", "shortest_distance_across_A": "The shortest distance between an atom of the substrate and one of the film.", "interface_dipole_eV": "How far joining raises the film's levels against the substrate's, from where a common vacuum level puts them."}, "search": ["the learned potential PET-MAD, with D3's dispersion, relaxed 32 placings, and has a work of separation of 1.89 J/m² for this one", "HfO₂ ends, before relaxing and in one cell of its face, in O₂, O₂ at 0.6 Å, Hf₂ at 1.1 Å, Hf₂ at 1.4 Å (the cut goes through a plane of O₄, and leaves it partly filled, with O₂)", "ZrH₂ ends, before relaxing and in one cell of its face, in ZrH₂, ZrH₂ at 1.7 Å"], "other_endings": [], "bonding": "shortest distance across 2.13 Å (H–O, the film's atom first); contacts within 1.17 times their covalent radii and 0.7 Å of both atoms' shortest: Zr–O 12.0 per nm² at 2.17–2.73 Å", "structure": {"cell_A": [[5.037, 0.0, 0.0], [0.0, 9.968, 0.0], [0.0, 0.0, 43.2]], "symbols": "O O O O Hf Hf Hf Hf O O O O O O O O Hf Hf Hf Hf O O O O O O O O Hf Hf Hf Hf O O O O O O O O Hf Hf Hf Hf O O O O O O O O Hf Hf Hf Hf O O O O O O O O Hf Hf Hf Hf O O O O O O O O Hf Hf Hf Hf O O O O Zr H H Zr H H Zr H H Zr H H Zr H H Zr H H Zr H H Zr H H Zr H H Zr H H Zr H H Zr H H Zr H H Zr H H Zr H H Zr H H Zr H H Zr H H Zr H H Zr H H Zr H H", "substrate_atoms": 84, "positions_from_the_learned_potential_A": [[2.62, 4.96, 6.79], [4.93, 9.94, 6.79], [2.21, 7.79, 7.05], [0.31, 2.81, 7.05], [3.79, 3.78, 7.81], [3.77, 8.76, 7.81], [1.55, 6.2, 7.99], [0.97, 1.21, 7.99], [2.9, 2.09, 8.4], [4.66, 7.07, 8.39], [2.6, 4.78, 9.29], [4.96, 9.77, 9.29], [0.09, 4.8, 9.11], [2.43, 9.78, 9.11], [0.43, 2.19, 9.75], [2.1, 7.17, 9.75], [3.87, 6.12, 10.26], [3.69, 1.14, 10.26], [1.3, 3.84, 10.65], [1.22, 8.82, 10.65], [4.45, 7.86, 11.14], [3.11, 2.87, 11.14], [0.05, 5.19, 11.69], [2.47, 0.21, 11.69], [2.57, 5.25, 11.86], [4.99, 0.27, 11.86], [1.86, 7.89, 12.44], [0.66, 2.9, 12.44], [3.81, 3.84, 12.9], [3.75, 8.82, 12.9], [1.23, 6.13, 13.27], [1.29, 1.15, 13.27], [3.18, 2.08, 13.73], [4.37, 7.07, 13.73], [2.51, 4.75, 14.33], [0.01, 9.73, 14.33], [5.02, 4.75, 14.45], [2.53, 9.73, 14.45], [0.66, 2.08, 15.05], [1.86, 7.07, 15.05], [3.75, 6.13, 15.51], [3.81, 1.15, 15.51], [1.29, 3.84, 15.88], [1.23, 8.82, 15.88], [4.37, 7.89, 16.34], [3.18, 2.9, 16.34], [0.01, 5.22, 16.94], [2.51, 0.23, 16.94], [2.53, 5.22, 17.06], [5.02, 0.23, 17.06], [1.86, 7.89, 17.66], [0.66, 2.9, 17.66], [3.81, 3.84, 18.12], [3.75, 8.82, 18.12], [1.23, 6.13, 18.48], [1.29, 1.15, 18.48], [3.18, 2.08, 18.95], [4.37, 7.07, 18.95], [2.48, 4.72, 19.58], [0.03, 9.72, 19.57], [5.0, 4.78, 19.74], [2.55, 9.75, 19.71], [0.61, 2.12, 20.3], [1.91, 7.1, 20.28], [3.74, 6.17, 20.72], [3.82, 1.14, 20.71], [1.23, 3.87, 21.1], [1.28, 8.84, 21.1], [4.51, 7.82, 21.64], [3.03, 2.8, 21.66], [5.0, 5.23, 22.3], [2.57, 0.23, 22.26], [2.47, 5.21, 22.18], [0.06, 0.24, 22.18], [2.02, 7.87, 22.94], [0.54, 2.95, 23.04], [3.68, 3.83, 23.27], [3.9, 8.86, 23.37], [1.27, 6.22, 23.65], [1.32, 1.18, 23.66], [2.94, 2.36, 24.5], [4.64, 7.19, 24.36], [2.75, 5.15, 24.66], [4.87, 0.23, 24.61], [3.36, 4.02, 35.99], [4.55, 5.68, 36.41], [2.17, 5.69, 36.41], [0.84, 5.65, 34.73], [2.03, 3.99, 34.59], [4.68, 3.99, 34.58], [3.35, 3.93, 32.97], [4.63, 5.58, 33.0], [2.07, 5.58, 33.0], [0.83, 5.49, 31.36], [2.09, 3.82, 31.36], [4.61, 3.83, 31.36], [3.33, 3.75, 29.73], [4.57, 5.42, 29.72], [2.09, 5.43, 29.7], [0.8, 5.39, 28.07], [2.06, 3.71, 28.06], [4.56, 3.72, 28.03], [3.24, 3.68, 26.4], [4.67, 5.23, 26.36], [2.24, 5.39, 26.78], [3.36, 7.35, 35.99], [4.55, 9.01, 36.41], [2.17, 9.01, 36.41], [0.84, 8.98, 34.73], [2.03, 7.32, 34.59], [4.68, 7.32, 34.58], [3.35, 7.25, 32.97], [4.63, 8.91, 33.0], [2.07, 8.91, 33.0], [0.83, 8.81, 31.36], [2.09, 7.15, 31.36], [4.61, 7.15, 31.36], [3.35, 7.09, 29.7], [4.63, 8.75, 29.66], [2.11, 8.75, 29.69], [0.91, 8.69, 27.98], [2.14, 7.04, 28.0], [4.6, 7.05, 27.99], [3.49, 6.94, 26.23], [4.53, 8.67, 26.52], [2.25, 8.66, 26.31], [3.36, 0.7, 35.99], [4.55, 2.36, 36.41], [2.17, 2.36, 36.41], [0.84, 2.33, 34.73], [2.03, 0.67, 34.59], [4.68, 0.67, 34.58], [3.35, 0.6, 32.97], [4.63, 2.26, 33.0], [2.07, 2.26, 33.0], [0.83, 2.16, 31.36], [2.09, 0.5, 31.36], [4.61, 0.5, 31.36], [3.37, 0.43, 29.69], [4.58, 2.1, 29.72], [2.1, 2.08, 29.71], [0.82, 2.05, 28.06], [2.13, 0.4, 27.99], [4.63, 0.39, 27.98], [3.43, 0.43, 26.22], [4.59, 2.14, 26.45], [2.08, 2.0, 26.55]], "relaxed_positions_A": [[2.62, 4.96, 6.79], [4.93, 9.94, 6.79], [2.21, 7.79, 7.05], [0.31, 2.81, 7.05], [3.79, 3.78, 7.81], [3.77, 8.76, 7.81], [1.55, 6.2, 7.99], [0.97, 1.21, 7.99], [2.9, 2.09, 8.4], [4.66, 7.07, 8.39], [2.6, 4.78, 9.29], [4.96, 9.77, 9.29], [0.09, 4.8, 9.11], [2.43, 9.78, 9.11], [0.43, 2.19, 9.75], [2.1, 7.17, 9.75], [3.87, 6.12, 10.26], [3.69, 1.14, 10.26], [1.3, 3.84, 10.65], [1.22, 8.82, 10.65], [4.45, 7.86, 11.14], [3.11, 2.87, 11.14], [0.05, 5.19, 11.69], [2.47, 0.21, 11.69], [2.57, 5.25, 11.86], [4.99, 0.27, 11.86], [1.86, 7.89, 12.44], [0.66, 2.9, 12.44], [3.81, 3.84, 12.9], [3.75, 8.82, 12.9], [1.23, 6.13, 13.27], [1.29, 1.15, 13.27], [3.18, 2.08, 13.73], [4.37, 7.07, 13.73], [2.51, 4.75, 14.33], [0.01, 9.73, 14.33], [5.02, 4.75, 14.45], [2.53, 9.73, 14.45], [0.66, 2.08, 15.05], [1.86, 7.07, 15.05], [3.75, 6.13, 15.51], [3.81, 1.15, 15.51], [1.29, 3.84, 15.88], [1.23, 8.82, 15.88], [4.37, 7.89, 16.34], [3.18, 2.9, 16.34], [0.01, 5.22, 16.94], [2.51, 0.23, 16.94], [2.53, 5.22, 17.06], [5.02, 0.23, 17.06], [1.86, 7.89, 17.66], [0.66, 2.9, 17.66], [3.81, 3.84, 18.12], [3.75, 8.82, 18.12], [1.23, 6.13, 18.48], [1.29, 1.15, 18.48], [3.18, 2.08, 18.95], [4.37, 7.07, 18.95], [2.48, 4.73, 19.54], [0.04, 9.72, 19.53], [5.0, 4.77, 19.72], [2.55, 9.74, 19.69], [0.64, 2.11, 20.26], [1.87, 7.08, 20.25], [3.74, 6.18, 20.75], [3.83, 1.12, 20.72], [1.24, 3.86, 21.11], [1.27, 8.82, 21.12], [4.43, 7.89, 21.55], [3.09, 2.83, 21.59], [5.02, 5.26, 22.27], [2.56, 0.25, 22.23], [2.48, 5.22, 22.18], [0.08, 0.26, 22.18], [1.96, 7.86, 22.9], [0.6, 2.95, 22.98], [3.73, 3.84, 23.23], [3.88, 8.91, 23.41], [1.28, 6.24, 23.73], [1.36, 1.15, 23.72], [2.98, 2.39, 24.46], [4.57, 7.18, 24.28], [2.84, 5.11, 24.65], [4.89, 0.23, 24.63], [3.36, 4.04, 35.94], [4.56, 5.7, 36.37], [2.17, 5.71, 36.36], [0.84, 5.67, 34.68], [2.04, 4.01, 34.54], [4.69, 4.01, 34.53], [3.36, 3.95, 32.92], [4.64, 5.6, 32.95], [2.07, 5.6, 32.95], [0.83, 5.51, 31.31], [2.09, 3.84, 31.31], [4.62, 3.84, 31.31], [3.32, 3.73, 29.69], [4.59, 5.4, 29.66], [2.08, 5.42, 29.64], [0.79, 5.34, 27.94], [2.04, 3.68, 28.03], [4.53, 3.69, 27.96], [3.17, 3.63, 26.3], [4.67, 5.19, 26.27], [2.21, 5.36, 26.67], [3.36, 7.37, 35.94], [4.56, 9.03, 36.37], [2.17, 9.03, 36.36], [0.84, 9.0, 34.68], [2.04, 7.34, 34.54], [4.69, 7.34, 34.53], [3.36, 7.27, 32.92], [4.64, 8.92, 32.95], [2.07, 8.93, 32.95], [0.83, 8.83, 31.31], [2.09, 7.17, 31.31], [4.62, 7.17, 31.31], [3.36, 7.06, 29.67], [4.63, 8.73, 29.62], [2.1, 8.73, 29.64], [0.89, 8.64, 27.92], [2.13, 6.99, 27.96], [4.59, 7.0, 27.96], [3.48, 6.87, 26.16], [4.53, 8.61, 26.45], [2.2, 8.6, 26.28], [3.36, 0.72, 35.94], [4.56, 2.38, 36.37], [2.17, 2.38, 36.36], [0.84, 2.35, 34.68], [2.04, 0.69, 34.54], [4.69, 0.69, 34.53], [3.36, 0.62, 32.92], [4.64, 2.28, 32.95], [2.07, 2.28, 32.95], [0.83, 2.18, 31.31], [2.09, 0.52, 31.31], [4.62, 0.52, 31.31], [3.36, 0.41, 29.67], [4.59, 2.09, 29.66], [2.09, 2.07, 29.65], [0.81, 2.0, 27.96], [2.11, 0.36, 27.96], [4.64, 0.33, 27.98], [3.4, 0.33, 26.2], [4.54, 2.08, 26.43], [1.99, 1.9, 26.4]], "largest_force_eV_per_A": 0.064}, "notes_on_the_results": {"warnings": ["HfO₂'s bare levels, and so the dipole, are those of its partly filled plane, and may be far from a real surface's. So may the line-up, where the crystals hardly bond."]}, "run_times": ["structure search with the learned potential PET-MAD and D3 (147 atoms): 244 s on 16 vCPUs (Intel Xeon).", "r²SCAN+rVV10 potentials and edges of a bulk crystal in our DFT code (24 atoms): 12 s on 16 vCPUs (Intel Xeon).", "HSE06 band edges of a bulk crystal in our DFT code (24 atoms): 25 s on 60 vCPUs (AMD EPYC).", "r²SCAN+rVV10 relaxation of a slab in our DFT code, 3 runs (63 to 147 atoms): 97 to 534 s each on 16 vCPUs (Intel Xeon).", "r²SCAN+rVV10 single point of a slab in our DFT code, 3 runs (63 to 147 atoms): 40 to 266 s each on 16 vCPUs (Intel Xeon)."]}